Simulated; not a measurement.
{"formula": "Nb15Rh", "space_group": "Pm-3m", "property": "Bader charges", "method": {"name": "r²SCAN, with Bader's analysis of the density", "program": "our DFT code", "known_error": "In our tests on over 100 crystals, our DFT code's and VASP's mean charges of an element differed by 0.01 e in the median, and by about 0.3 e at most, in perchlorates, where our DFT code's match a calculation with all the electrons."}, "notes": ["Sites are numbered by element in the order of the structure's list, and are given only where an element's atoms differ by 0.05 e or more.", "A Bader charge is not an oxidation state: in a salt it's usually smaller, and in an alloy it also counts how the atoms share the space.", "Our own script averages the atoms' charges, and gives any maximum of the density on a bond between two like atoms of a non-metal or metalloid to those atoms.", "Electrons between the atoms, as in an electride, count as an atom's unless the density has a maximum there."], "values": {"mean_charges_e": {"Nb": 0.1, "Rh": -1.49}, "charges_of_unlike_sites_e": {"Nb1": -0.05, "Nb2": 0.04, "Nb3": 0.04, "Nb4": 0.16}, "mean_basin_volumes_Å3": {"Nb": 17.5, "Rh": 20.9}}, "structure": {"cell": {"a": 6.563}, "sites": [["Nb", "1a", 0, 0, 0], ["Nb", "3c", 0, 0.5, 0.5], ["Nb", "3d", 0.5, 0, 0], ["Nb", "8g", 0.2516, 0.2516, 0.2516], ["Rh", "1b", 0.5, 0.5, 0.5]], "relaxed_in": "r²SCAN", "starting_structure": "a guess, made by putting other elements into another crystal's structure, and relaxing or resizing it with learned potentials"}, "ground_state": {"method": "r²SCAN", "program": "our DFT code", "energy_above_hull_meV_per_atom": 0, "magnetic_order": "none"}, "run_times": {"this_property": ["Our DFT code, r²SCAN single point with Bader charges (16 atoms, 686 k-points): 41 s on 4 vCPUs (AMD EPYC)."]}}